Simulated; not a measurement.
{"formula": "Ba3PbUS6", "space_group": "R-3c", "property": "Bader charges", "method": {"name": "r²SCAN+rVV10, with Bader's analysis of the density", "program": "our DFT code", "known_error": "In our tests on over 100 crystals, our DFT code's and VASP's mean charges of an element differed by 0.01 e in the median, and by about 0.3 e at most, in perchlorates, where our DFT code's match a calculation with all the electrons."}, "notes": ["A Bader charge is not an oxidation state: in a salt it's usually smaller, and in an alloy it also counts how the atoms share the space.", "Our own script averages the atoms' charges, and gives any maximum of the density on a bond between two like atoms of a non-metal or metalloid to those atoms.", "The values leave out spin–orbit coupling.", "The remaining notes are on the crystal's structure and ground state.", "A partly filled 5f shell has several states in r²SCAN, and a calculation can end in one that is up to 0.1 eV per atom above the lowest, with another gap and another ranking of the magnetic orders.", "The ground state's moments on uranium are the spins alone, without the orbital moments that spin–orbit coupling brings. The real moments on uranium, and their order, may be quite different, or they may vanish.", "r²SCAN puts the filled 5f levels of uranium too high and the empty ones too low, so the real gap may be much wider than r²SCAN's.", "With spin–orbit coupling a gap in r²SCAN+rVV10 is usually too narrow, so it needn't be nearer the real one than the gap without.", "r²SCAN+rVV10 can choose the wrong magnetic order, or give one to a crystal that really has none."], "caution": "The crystal's structure or ground state is in some doubt; see the notes after the results.", "structure": {"cell": {"a": 12.245, "c": 14.655}, "sites": [["Ba", "18e", 0.372, 0, 0.25], ["Pb", "6a", 0, 0, 0.25], ["U", "6b", 0, 0, 0], ["S", "36f", 0.0264, 0.1902, 0.3912]], "relaxed_in": "r²SCAN+rVV10", "starting_structure": "a guess, made by putting other elements into another crystal's structure, and relaxing or resizing it with learned potentials"}, "values": {"mean_charges_e": {"Ba": 1.5, "Pb": 1.03, "U": 2.06, "S": -1.26}, "mean_basin_volumes_Å3": {"Ba": 27.2, "Pb": 27.0, "U": 18.8, "S": 31.6}}, "ground_state": {"method": "r²SCAN+rVV10", "program": "our DFT code", "energy_above_hull_meV_per_atom": 0, "magnetic_order": "antiferromagnetic"}, "notes_on_the_results": {"notes": ["The remaining notes are on the crystal's structure and ground state.", "The ground state's band edges weren't searched for again with spin–orbit coupling, so its gap with that may be too wide."]}, "run_times": {"this_property": ["Our DFT code, r²SCAN+rVV10 single point with Bader charges (44 atoms, 64 k-points, spin-polarised): 5.5 min on 16 vCPUs (Intel Xeon)."]}}